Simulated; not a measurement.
{"reaction": "Ir(EtCp)(chd) + AlCl3 → Ir(chd)Cl + Al(EtCp)Cl2", "what": "Exchange of ligands in the gas: EtCp on Ir changes places with Cl on the Al of AlCl3.", "abbreviations": {"EtCp": "ethylcyclopentadienyl, C7H9", "chd": "1,3-cyclohexadiene, C6H8"}, "about": "One reaction of two uncharged molecules in the gas. The first is a precursor for atomic layer or chemical vapour deposition, a fragment of one or the product of its earlier exchanges, and the other a co-reactant, etchant, by-product or radical that it may meet. Such reactions run where doses overlap, and are only analogues of those on a surface. The reaction was listed by rule, so the same pair may react faster in another way, and its molecules may never have been made. Each is taken as a monomer, though some, such as BH3 and many of Al's, dimerise. Formulas show which atoms are joined, and no multiple bonds.", "method": {"program": "PySCF 2.15.1, in Gaussian basis sets with density fitting. Elements beyond Kr have scalar-relativistic core potentials, and lighter ones no relativity.", "search": "The learned potential OrbMol-v2 searched each molecule's shapes, conformers and spins. It sought the path from random guesses with the bonds half made, and by drawing the free molecules together, and followed each saddle down on both sides. Isomers of one complex are taken to interconvert freely.", "structures": "The lowest few forms of each molecule and the lowest path's saddles were relaxed in ωB97X-D3(BJ), in def2-TZVP with def2-SVP on C and H. So were that path's intermediates, and the reactants' complex and the deepest one where the potential binds them by over 34 kJ/mol, in one whole spin. That functional also gave the harmonic vibrations (by finite differences), the dipoles, the Mayer bond orders and the Hirshfeld charges, whose free atoms are spherical, spin-restricted Hartree–Fock ones.", "energies": "Single points on those structures in def2-TZVPD, with no counterpoise correction. ωB97M-V is the main method, and each molecule has the spin that is lowest in it. Open shells are unrestricted, and so is a singlet saddle, pair's complex or molecule with a partly filled d shell, where ωB97X-D3(BJ) finds that lower. Those states were tested for stability only in that functional, from which the others start. The d⁰ molecules of Cr, Ru and Os were tested too, unless a doubt says otherwise, but are taken as open shells only where all four functionals prefer that by 8 kJ/mol or more, since exact exchange favours it. Other singlet molecules are restricted and untested. r²SCAN has no exact exchange, and usually puts barriers too low. Spin–orbit coupling is left out, but for the levels of free O, OH and halogen atoms, which are from separate first-order PBE0 runs in our DFT code.", "thermal_terms": "Ideal gases at 1 bar, of rigid rotors with unscaled harmonic vibrations, each in one conformer. The entropy of modes under about 100 cm⁻¹ is damped by Grimme's formula. All the methods share these terms.", "rates": "Transition-state theory from the free reactants over each saddle, with Eckart's tunnelling. That is in series with their meeting, as hard spheres 5 Å across, and with the products' parting, by detailed balance with such a meeting (or for a single product, with its falling apart at kT/h). They're forward rates, in the limit of high pressure, with any complex in a steady state. An error of 10 kJ/mol changes one eightfold at 300 °C. The shared entropies' error can be tenfold too, and isn't in the spread."}, "known_errors": ["Against measurements on small molecules, ωB97M-V missed three of our five marks. Its reaction enthalpies are off by 7 kJ/mol on average (8%) in 27 cases with no transition metal, which passed, and by 20 (24%) in 14 with one, which missed. Its 16 rates of abstraction are off threefold on average, which passed. Its 12 other rates are off twentyfold, and their changes between like cases by 106%, which missed. The worst are its only two of transition metals: Ti(NMe2)4 with NH3 is ten million times too slow, for no known reason, and Fe(CO)4 with H2, which changes spin, 20,000 times too fast. Its 20 activation energies are off by 7 kJ/mol (42%), which missed. In that order CCSD(T), which lacks that Ti case, is off by 6%, 16%, elevenfold, eightfold and 21%. Four more cases have no calculated rate. Nearly all the rates are of silanes and germanes, and none is of Mo, W, Ru, Rh or Ir, nor of an exchange between centres, a silylation, an addition to an oxo or a transfer of O.", "In 47 random cases with a rate, most of them small, a separate search from other random starts gave one over ten times higher in 1 (2%), by 300,000 times, and over ten times lower in 2.", "DFT refines only the potential's lowest saddle for a stage, unless that fails. "], "molecules": {"Ir(EtCp)(chd)": {"spin": "singlet", "reacting_bonds": ["Ir–C 2.19 Å, order 0.48; summed over that group's 5 donor atoms, 2.12"], "charges_e": ["Ir +0.15"], "dipole_D": 1.07, "symmetry_number": 1}, "AlCl3": {"spin": "singlet", "reacting_bonds": ["Al–Cl 2.07 Å, order 1.27"], "charges_e": ["Al +0.54"], "dipole_D": 0.0, "symmetry_number": 6}, "Ir(chd)Cl": {"spin": "singlet", "reacting_bonds": ["Ir–Cl 2.24 Å, order 0.96"], "charges_e": ["Ir +0.15"], "dipole_D": 4.55, "symmetry_number": 1}, "Al(EtCp)Cl2": {"spin": "singlet", "reacting_bonds": ["Al–C 2.18 Å, order 0.49; summed over that group's 5 donor atoms, 2.16"], "charges_e": ["Al +0.45"], "dipole_D": 4.37, "symmetry_number": 1}}, "reaction_enthalpy_at_298_K_kJ_mol": {"ωB97M-V": 158.6, "PW6B95-D3(BJ)": 140.4, "PBE0-D3(BJ)": 144.6, "r²SCAN-D4": 136.4, "range": "22.2 kJ/mol, 15% of their mean size", "signs": "agree"}, "of_which_zero_point_kJ_mol": -0.3, "reaction_entropy_at_298_K_J_mol_K": 29.8, "ωB97M-V_reaction_free_energy_at_1_bar_kJ_mol": {"100 °C": 147.8, "200 °C": 145.2, "300 °C": 142.7, "400 °C": 140.2}, "paths": [{"whole_spin": "singlet", "tries": 92, "path": "The lowest found. A lower one may exist.", "stages": [{"imaginary_mode_cm-1": "76i", "enthalpy_over_the_free_reactants_at_298_K_kJ_mol": {"ωB97M-V": 7.1, "PW6B95-D3(BJ)": -4.6, "PBE0-D3(BJ)": -1.9, "r²SCAN-D4": -6.9, "range": "14.0 kJ/mol, of values near zero", "signs": "differ"}, "of_which_zero_point_kJ_mol": 1.0, "entropy_at_298_K_J_mol_K": -189.6, "parting": ["Ir–C 2.16 Å, order 0.44; summed over that group's 5 donor atoms, 1.43", "Al–Cl 2.16 Å, order 0.95"], "forming": ["Ir–Cl 2.87 Å, order 0.19", "Al–C 2.07 Å, order 0.63; summed over that group's 5 donor atoms, 0.72"], "charge_on_the_first_reactants_atoms_e": 0.34, "structure_Å": "Ir 0.00 0.00 0.00; C 3.89 1.02 1.76; H 4.89 0.82 2.16; H 3.77 0.43 0.83; H 3.85 2.09 1.49; C 2.82 0.64 2.78; H 2.93 1.27 3.68; H 2.95 -0.39 3.11; C 1.41 0.83 2.29; C 0.99 1.71 1.28; H 1.63 2.41 0.75; C -0.47 1.71 1.24; H -1.09 2.43 0.71; C -0.90 0.65 2.06; H -1.94 0.40 2.28; C 0.25 0.12 2.81; H 0.18 -0.04 3.90; C -1.39 -0.91 -1.25; H -2.16 -1.57 -0.85; C -0.10 -1.40 -1.61; H 0.17 -2.44 -1.42; C 0.87 -0.40 -1.92; H 1.91 -0.73 -1.97; C 0.50 0.78 -2.81; H 0.61 0.49 -3.87; H 1.23 1.59 -2.64; C -0.93 1.28 -2.51; H -0.93 2.36 -2.29; H -1.60 1.13 -3.38; C -1.50 0.53 -1.31; H -2.41 0.96 -0.89; Al 0.48 -1.90 2.42; Cl 1.90 -2.00 0.80; Cl 1.39 -2.70 4.18; Cl -1.38 -2.83 1.99"}, {"no_barrier": "On the potential the free products can fall together into an intermediate with both the old and the new bonds with no barrier. ωB97X-D3(BJ) single points at 21 places on that approach, from +5 to -188 kJ/mol over those molecules in their lowest spins, show none over 4 kJ/mol, though one between two of them wouldn't show, and that functional and basis tend to bind more than ωB97M-V does."}], "lowest_complexes_found": [{"what": "the reactants' complex", "enthalpy_over_the_free_reactants_at_298_K_kJ_mol": {"ωB97M-V": -70.3, "PW6B95-D3(BJ)": -73.7, "PBE0-D3(BJ)": -75.2, "r²SCAN-D4": -73.5, "range": "4.9 kJ/mol, 7% of their mean size", "signs": "agree"}, "entropy_at_298_K_J_mol_K": -175.5, "parting": ["Ir–C 2.21 Å, order 0.47; summed over that group's 5 donor atoms, 1.90", "Al–Cl 2.10 Å, order 1.16"], "forming": ["Ir–Cl 5.09 Å, order 0.00", "Al–C 2.22 Å, order 0.40; summed over that group's 5 donor atoms, 0.51"], "charge_on_the_first_reactants_atoms_e": 0.32}, {"what": "an intermediate with both the old and the new bonds", "enthalpy_over_the_free_reactants_at_298_K_kJ_mol": {"ωB97M-V": -7.7, "PW6B95-D3(BJ)": -9.8, "PBE0-D3(BJ)": -14.8, "r²SCAN-D4": -15.4, "range": "7.7 kJ/mol, 65% of their mean size", "signs": "agree"}, "entropy_at_298_K_J_mol_K": -187.3, "parting": ["Ir–C 2.31 Å, order 0.43; summed over that group's 5 donor atoms, 0.86", "Al–Cl 2.20 Å, order 0.86"], "forming": ["Ir–Cl 2.51 Å, order 0.34", "Al–C 1.98 Å, order 0.83; summed over that group's 5 donor atoms, 1.04"], "other_bonds_between_the_two": ["Ir–Cl 2.53 Å, order 0.31"], "charge_on_the_first_reactants_atoms_e": 0.1}]}], "rates": {"°C": [100, 200, 300, 400], "log10_rate_constant_cm3_per_molecule_and_s": {"ωB97M-V": [-30.4, -25.7, -22.6, -20.4], "PW6B95-D3(BJ)": [-27.8, -23.7, -20.9, -19.0], "PBE0-D3(BJ)": [-28.4, -24.1, -21.3, -19.4], "r²SCAN-D4": [-27.3, -23.2, -20.6, -18.7], "range": [3.1, 2.5, 2.0, 1.7]}, "ωB97M-V_log10_chance_per_collision": [-20.7, -16.1, -13.0, -10.9], "ωB97M-V_limited_at_300_°C_by": "the products' parting, so this is only a ceiling, and the need to line up can make the real rate far lower", "ωB97M-V_tunnelling_factor_at_the_highest_saddle": [1.0, 1.0, 1.0, 1.0]}, "run_times": ["search over shapes, conformers and spins, with the learned potential OrbMol-v2 (31 atoms): 228 s on 16 vCPUs (AMD EPYC).", "ωB97X-D3(BJ) relaxations and vibrations, and single points in four functionals, in PySCF (31 atoms): 3,992 s on 16 vCPUs (AMD EPYC).", "search over shapes, conformers and spins, with the learned potential OrbMol-v2, 3 runs (4 to 19 atoms): 13 to 74 s each on 4 vCPUs (AMD EPYC, Intel Xeon).", "ωB97X-D3(BJ) relaxations and vibrations, and single points in four functionals, in PySCF (4 atoms): 68 s on 4 vCPUs (AMD EPYC).", "ωB97X-D3(BJ) relaxations and vibrations, and single points in four functionals, in PySCF, 2 runs (16 to 19 atoms): 813 to 1,912 s each on 8 vCPUs (AMD EPYC).", "search for a reaction's path, with the learned potential OrbMol-v2 (35 atoms): 2,050 s on 16 vCPUs (AMD EPYC).", "ωB97X-D3(BJ) saddle search and vibrations, and single points in four functionals, in PySCF (35 atoms): 7,465 s on 32 vCPUs (Intel Xeon).", "ωB97X-D3(BJ) single points along a path, in PySCF (35 atoms): 2,472 s on 32 vCPUs (AMD EPYC).", "ωB97X-D3(BJ) relaxation of a complex, its vibrations, and single points in four functionals, in PySCF, 2 runs (35 atoms): 9,315 to 9,782 s each on 32 vCPUs (AMD EPYC, Intel Xeon)."]}